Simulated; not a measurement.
{"property": "energy of slip along a plane", "host": "W", "host_structure": "bcc", "slip": "slip by 1/2[1 1 -1] on (1 1 2)", "series": ["The slip by 1/2[1 1 -1] on (1 1 2) in bcc crystals", "Slip in bcc W"], "definition": "It's the generalised stacking-fault energy: the excess over the perfect crystal, for each unit of area, as the crystal above a plane slips on that below. Its highest value is the unstable fault energy, and isn't a dislocation's Peierls barrier. On the straight path the atoms and the cell relax only along the normal. No atom relaxes along the vector, and the plane keeps its smallest cell, so a lower route may exist.", "method": "r²SCAN, with plane waves and PAW, in a leaning periodic cell of 17 atoms with no vacuum, and one slip plane in its 22 Å. The learned potential PET-MAD mapped 121 shifts, up to 1.0 Å to either side of the straight path. It found no route over 4% lower, and r²SCAN's top fell by under 2% when it was shaken and freed sideways. The plane waves faded out smoothly about a cutoff of 330 eV, with Gaussian smearing of 0.2 eV, and energies are taken to zero width. It was relaxed on 17×10×2 (generalised) k-points, and its energy is on 31×19×4 (generalised). The DFT code's search for lower electronic states ran on each final structure, and included magnetic ones. PBEsol, RPBE and LDA repeated the highest points as single points on r²SCAN's structures, at 330, 330 and 330 eV. The structures were scaled by 0.995 for PBEsol, 1.009 for RPBE and 0.989 for LDA, which brings the pure host to that functional's own volume. There is no spin–orbit coupling, and no vibration or temperature. Neighbours are listed out to 3.35 Å, or to 1.22 times the nearest one's distance if that is more.", "known_errors": "The energy of slip hasn't been checked against measurements. Cells half as long again moved six curves' tops by 0.3% on average. A search on a wider grid, with about four times the points, found no lower unbroken path for any of 20 curves drawn at random.", "geometry_r2SCAN": {"vector_in_the_printed_cells_ang": [-2.744, 0.0, 0.0], "its_length_ang": 2.744, "gap_between_the_atomic_planes_ang": 1.294}, "straight_path": {"highest_energy_mJ_per_m2": {"r2SCAN": 2019, "PBEsol": 1896, "RPBE": 1768, "LDA": 1891}, "agreement": "The methods agree on the sign. They span 251, or 13% of their mean size.", "its_share_of_the_vector": 0.43, "steepest_slope_r2SCAN_GPa": 29.36, "curve_r2SCAN": {"share_of_the_vector": [0.1, 0.2, 0.3, 0.4, 0.43, 0.5, 0.6, 0.7, 0.8, 0.9], "energy_mJ_per_m2": [346, 1108, 1741, 2007, 2019, 1950, 1725, 1439, 967, 334], "restoring_stress_GPa": [23.13, 28.51, 16.27, 3.33, -0.15, -6.69, -8.8, -13.06, -21.4, -21.39], "expansion_along_the_normal_ang": [0.03, 0.1, 0.15, 0.18, 0.19, 0.2, 0.19, 0.16, 0.09, 0.02], "shortest_distance_across_the_plane_ang": ["W–W 2.69", "W–W 2.68", "W–W 2.70", "W–W 2.71", "W–W 2.71", "W–W 2.72", "W–W 2.78", "W–W 2.77", "W–W 2.72", "W–W 2.69"]}, "at_the_highest_point_r2SCAN": {"on_the_coarser_mesh_mJ_per_m2": 2012, "nearest_inequivalent_atoms": [{"element": "W", "height_ang": -4.62, "neighbours_ang": "3 W at 2.737, 5 W at 2.744, 3 W at 3.163, 3 W at 3.169", "bader_charge_e": 0.0}, {"element": "W", "height_ang": -3.34, "neighbours_ang": "1 W at 2.732, 2 W at 2.738, 5 W at 2.745, 1 W at 3.158, 2 W at 3.163, 3 W at 3.170", "bader_charge_e": 0.01}, {"element": "W", "height_ang": -2.04, "neighbours_ang": "1 W at 2.736, 4 W at 2.743, 2 W at 2.747, 1 W at 2.869, 1 W at 3.162, 4 W at 3.169", "bader_charge_e": 0.03}, {"element": "W", "height_ang": -0.75, "neighbours_ang": "2 W at 2.713, 5 W at 2.743, 1 W at 2.869, 3 W at 3.168", "bader_charge_e": -0.03}], "cell_ang": [[2.744, 0.0, 0.0], [0.0, 4.482, 0.0], [0.65, -2.241, 22.181]], "atoms_ang": ["W 0.915 2.241 0.547", "W 1.830 0.000 1.841", "W 2.744 2.241 3.135", "W 0.915 0.000 4.429", "W 1.830 2.241 5.723", "W 2.744 0.000 7.003", "W 0.915 2.241 8.302", "W 1.830 0.000 9.591", "W 1.564 2.241 11.097", "W 2.479 0.000 12.386", "W 0.650 2.241 13.685", "W 1.564 0.000 14.965", "W 2.479 2.241 16.259", "W 0.650 0.000 17.553", "W 1.564 2.241 18.847", "W 2.479 0.000 20.141", "W 0.650 2.241 21.434"]}}, "perfect_crystal_r2SCAN": {"space_group": "Im-3m (229)", "unstrained_cell_to_which_the_indices_refer": {"a_ang": 3.169, "b_ang": 3.169, "c_ang": 3.169, "alpha": 90.0, "beta": 90.0, "gamma": 90.0}, "bulk_modulus_at_fixed_shape_and_sites_GPa": 319, "atoms": [{"element": "W", "neighbours_ang": "8 W at 2.744, 6 W at 3.169", "bader_charge_e": 0.0}]}, "run_times": ["r²SCAN relaxation of the perfect crystal, in the DFT code (1 atoms): 11 s on 8 vCPUs (AMD EPYC).", "a search of paths of slip on the learned potential PET-MAD (10 atoms): 21 s on 16 vCPUs (AMD EPYC).", "r²SCAN single points of the perfect crystal, in the DFT code (17 atoms): 306 s on 8 vCPUs (AMD EPYC).", "r²SCAN relaxations and single points along a slip, in the DFT code, 3 runs (17 atoms): 165 to 1,400 s each on 16 vCPUs (AMD EPYC).", "PBEsol search for the perfect crystal's volume, in the DFT code (1 atoms): 5 s on 8 vCPUs (AMD EPYC).", "PBEsol single points on r²SCAN's structures, in the DFT code (17 atoms): 190 s on 16 vCPUs (AMD EPYC).", "RPBE search for the perfect crystal's volume, in the DFT code (1 atoms): 5 s on 8 vCPUs (AMD EPYC).", "RPBE single points on r²SCAN's structures, in the DFT code (17 atoms): 216 s on 16 vCPUs (AMD EPYC).", "LDA search for the perfect crystal's volume, in the DFT code (1 atoms): 5 s on 8 vCPUs (AMD EPYC).", "LDA single points on r²SCAN's structures, in the DFT code (17 atoms): 142 s on 16 vCPUs (AMD EPYC)."]}